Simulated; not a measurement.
{"material": "I-42d AgAlSe₂(101) on P-6m2 InSe(0001)", "family": "junctions of semiconductors and insulators", "design": {"substrate": "InSe P-6m2", "film": "AgAlSe2", "fit": 1}, "method": "One abrupt interface between two stoichiometric slabs in vacuum, at 0 K, with the film strained to the substrate. Indices are on the axes of each space group's standard setting. Each crystal was relaxed beforehand in r²SCAN+rVV10 in VASP. The learned potential PET-MAD ranked its faces and endings, and with D3 chose the arrangement, and but for magnetic metals and some other magnets set the film's thinning and inner displacements and each slab's far face, which DFT holds as they are. r²SCAN+rVV10 in our DFT code (PAW, 480 eV, dipole correction) relaxed up to 6 Å on each side of the interface, and the same atoms of each slab alone, for up to three pairs of endings. The values are those of the pair with the highest work of separation less the cost of its two cuts, which is the potential's less what the bare slabs gain in DFT. Band edges are those of the unstrained bulk crystals in HSE06, plus any spin–orbit shift from r²SCAN in VASP, lined up by the atoms' potentials in each slab's middle, and followed to the interface along any field there.", "check_against_measurements": {"summary": "The valence offsets were compared with published measurements on 103 pairs, whatever face was measured, and the conduction offsets on 40, many of them derived from measured gaps. They were 0.91 and 0.93 eV off (root mean square). Half of the valence offsets were within 0.38 eV, but 19 missed by over 1 eV, and the worst by 3.9 eV. Sorted afterwards, those with a face that is said to be made neutral by a partly filled plane, or with a warning of a field, did no better than predicting no change, and those with a gap of over 6 eV were about 1.2 eV off. The work and the dipole are unchecked. About a fifth of the library was added after this comparison: most of its magnets, ordered alloys and semimetals, every crystal of over 24 atoms, and those with Pr, Nd or a noble gas.", "properties": {"valence offset": {"bar": "missed, with a mean error in a change of 0.92 eV, against a bar of 0.35 and 1.76 for predicting no change", "least_change_taken_as_resolved": "0.95 eV"}, "conduction offset": {"bar": "missed, with a mean error in a change of 0.70 eV, against a bar of 0.35 and 1.42 for predicting no change", "least_change_taken_as_resolved": "0.95 eV"}}}, "known_limit": "Our DFT code often warns that a k-mesh, which is shifted off Γ, lacks the crystal's symmetry. For 107 bulk crystals with that warning, the HSE06 gaps were within 0.1 eV of VASP's. Its effect on the slabs is untested.", "warnings": ["Nothing tests how far the two crystals would react in time, or whether this interface could be grown. Other faces, endings or oxygen contents can give very different values."], "substrate": {"formula": "InSe", "space_group": "P-6m2", "lattice_lengths_A": [4.026, 4.026, 16.891], "face": "(0001)", "cells_in_the_ending": 1, "outer_planes_before_relaxing": "Se, In at 1.3 Å", "on_the_relaxed_bare_face": "each element's outermost atom lies at a depth of 0.0 Å for Se and 1.3 Å for In", "hse06_gap_eV": 1.1, "r2scan_rvv10_gap_without_spin_orbit_coupling_eV": 0.79, "spin_orbit_coupling_included": true, "bare_ionisation_energy_eV": 5.66, "bare_electron_affinity_eV": 4.56}, "film": {"formula": "AgAlSe2", "space_group": "I-42d", "lattice_lengths_A": [5.976, 5.976, 10.875], "face": "(101)", "cells_in_the_ending": 1, "outer_planes_before_relaxing": "Ag, Se at 0.7 Å, Ag at 1.3 Å, Se at 2.2 Å", "on_the_relaxed_bare_face": "each element's outermost atom lies at a depth of 0.0 Å for Se, 0.6 Å for Ag and 2.1 Å for Al", "note": "The lattice lengths are the unstrained crystal's, and the bare levels the strained film's.", "hse06_gap_eV": 2.31, "r2scan_rvv10_gap_without_spin_orbit_coupling_eV": 1.78, "spin_orbit_coupling_included": true, "bare_ionisation_energy_eV": 6.19, "bare_electron_affinity_eV": 3.88}, "fit": "3 cells of AgAlSe₂(101) on 8 of InSe(0001), with [11-1] along [1-100], in 112.3 Å² and 224 atoms; the film is strained by +3.4% and −2.4% in the plane and −0.1% along its normal", "values": {"valence_offset_eV": -0.26, "conduction_offset_eV": 0.95, "work_of_separation_J_per_m2": 0.22, "shortest_distance_across_A": 2.93, "interface_dipole_eV": 0.27, "alignment": "straddling (type I), with the lower conduction edge in InSe and the higher valence edge in InSe"}, "standard_errors": {}, "definitions": {"valence_offset_eV": "The film's valence edge less the substrate's.", "conduction_offset_eV": "The film's conduction edge less the substrate's.", "work_of_separation_J_per_m2": "The energy to part the interface into two relaxed slabs, with the film still strained.", "shortest_distance_across_A": "The shortest distance between an atom of the substrate and one of the film.", "interface_dipole_eV": "How far joining raises the film's levels against the substrate's, from where a common vacuum level puts them."}, "search": ["the learned potential PET-MAD, with D3's dispersion, relaxed 32 placings of 2 pairs of endings, and has a work of separation of 0.22 J/m² for this one", "InSe ends, before relaxing and in one cell of its face, in Se, In at 1.3 Å", "AgAlSe₂ ends, before relaxing and in one cell of its face, in Ag, Se at 0.7 Å, Ag at 1.3 Å, Se at 2.2 Å"], "other_endings": ["in the same DFT with AgAlSe₂ ending in Se, Al at 0.5 Å, Se at 1.1 Å, Al at 1.8 Å, which ranks 0.06 J/m² behind: valence offset −0.83 eV, conduction offset +0.38 eV, dipole −0.08 eV and work of separation 0.18 J/m², with a bare ionisation energy of 6.41 eV for AgAlSe₂ and Se–Se nearest across (its joined cell's furthest atom, of Al, moved 0.81 Å)"], "bonding": "shortest distance across 2.93 Å (Ag–Se, the film's atom first); contacts within 1.17 times their covalent radii and 0.7 Å of both atoms' shortest: Ag–Se 1.8 per nm² at 2.93–3.02 Å", "structure": {"cell_A": [[0.0, 6.973, 0.0], [-16.104, 0.0, 0.0], [0.0, 0.0, 67.2]], "symbols": "Se In In Se Se In In Se Se In In Se Se In In Se Se In In Se Se In In Se Se In In Se Se In In Se Se In In Se Se In In Se Se In In Se Se In In Se Se In In Se Se In In Se Se In In Se Se In In Se Se In In Se Se In In Se Se In In Se Se In In Se Se In In Se Se In In Se Se In In Se Se In In Se Se In In Se Se In In Se Se In In Se Se In In Se Se In In Se Se In In Se Se In In Se Se In In Se Se Al Se Al Se Ag Se Ag Se Al Se Al Se Ag Se Ag Se Al Se Al Se Ag Se Ag Se Al Se Al Se Ag Se Ag Se Al Se Al Se Ag Se Ag Se Al Se Al Se Ag Se Ag Se Al Se Al Se Ag Se Ag Se Al Se Al Se Ag Se Ag Se Al Se Al Se Ag Se Ag Se Al Se Al Se Ag Se Ag Se Al Se Al Se Ag Se Ag Se Al Se Al Se Ag Se Ag", "substrate_atoms": 128, "positions_from_the_learned_potential_A": [[-12.07, 0.01, 7.1], [-12.07, 2.33, 8.37], [-12.08, 2.32, 11.16], [-12.08, 6.97, 12.43], [-10.06, 1.16, 15.55], [-12.08, 6.97, 16.82], [-12.08, 6.97, 19.6], [-10.06, 1.16, 20.87], [-12.08, 6.97, 23.99], [-12.08, 2.32, 25.26], [-12.08, 2.32, 28.05], [-12.08, 6.97, 29.32], [-10.06, 1.16, 32.44], [-12.08, 6.97, 33.73], [-12.06, 6.95, 36.56], [-10.01, 1.18, 37.75], [-14.09, 3.49, 7.1], [-14.09, 5.82, 8.37], [-14.09, 5.81, 11.16], [-14.09, 3.49, 12.43], [-12.08, 4.65, 15.55], [-14.09, 3.49, 16.82], [-14.09, 3.49, 19.6], [-12.08, 4.65, 20.87], [-14.09, 3.49, 23.99], [-14.09, 5.81, 25.26], [-14.09, 5.81, 28.05], [-14.09, 3.49, 29.32], [-12.08, 4.65, 32.44], [-14.08, 3.48, 33.68], [-14.03, 3.48, 36.46], [-12.07, 4.62, 37.83], [-8.05, 0.01, 7.1], [-8.05, 2.33, 8.37], [-8.05, 2.32, 11.16], [-8.05, 6.97, 12.43], [-6.04, 1.16, 15.55], [-8.05, 6.97, 16.82], [-8.05, 6.97, 19.6], [-6.04, 1.16, 20.87], [-8.05, 6.97, 23.99], [-8.05, 2.32, 25.26], [-8.05, 2.32, 28.05], [-8.05, 6.97, 29.32], [-6.04, 1.16, 32.44], [-8.05, 6.97, 33.68], [-8.05, 6.96, 36.45], [-6.03, 1.1, 37.75], [-10.06, 3.49, 7.1], [-10.06, 5.82, 8.37], [-10.06, 5.81, 11.16], [-10.06, 3.49, 12.43], [-8.05, 4.65, 15.55], [-10.06, 3.49, 16.82], [-10.06, 3.49, 19.6], [-8.05, 4.65, 20.87], [-10.06, 3.49, 23.99], [-10.06, 5.81, 25.26], [-10.06, 5.81, 28.05], [-10.06, 3.49, 29.32], [-8.05, 4.65, 32.44], [-10.07, 3.49, 33.7], [-10.08, 3.5, 36.48], [-8.09, 4.67, 37.78], [-4.02, 0.01, 7.1], [-4.02, 2.33, 8.37], [-4.03, 2.32, 11.16], [-4.03, 0.0, 12.43], [-2.01, 1.16, 15.55], [-4.03, 0.0, 16.82], [-4.03, 0.0, 19.6], [-2.01, 1.16, 20.87], [-4.03, 0.0, 23.99], [-4.03, 2.32, 25.26], [-4.03, 2.32, 28.05], [-4.03, 0.0, 29.32], [-2.01, 1.16, 32.44], [-4.02, 6.97, 33.7], [-4.0, 6.97, 36.5], [-2.01, 1.15, 37.84], [-6.03, 3.49, 7.1], [-6.03, 5.82, 8.37], [-6.04, 5.81, 11.16], [-6.04, 3.49, 12.43], [-4.03, 4.65, 15.55], [-6.04, 3.49, 16.82], [-6.04, 3.49, 19.6], [-4.03, 4.65, 20.87], [-6.04, 3.49, 23.99], [-6.04, 5.81, 25.26], [-6.04, 5.81, 28.05], [-6.04, 3.49, 29.32], [-4.03, 4.65, 32.44], [-6.04, 3.49, 33.72], [-6.06, 3.46, 36.55], [-4.03, 4.65, 37.81], [-16.1, 0.01, 7.1], [-16.1, 2.33, 8.37], [0.0, 2.32, 11.16], [0.0, 0.0, 12.43], [-14.09, 1.16, 15.55], [0.0, 0.0, 16.82], [0.0, 0.0, 19.6], [-14.09, 1.16, 20.87], [0.0, 0.0, 23.99], [0.0, 2.32, 25.26], [0.0, 2.32, 28.05], [0.0, 0.0, 29.32], [-14.09, 1.16, 32.44], [-0.0, 0.01, 33.7], [-0.03, 0.0, 36.49], [-14.13, 1.16, 37.78], [-2.01, 3.49, 7.1], [-2.01, 5.82, 8.37], [-2.01, 5.81, 11.16], [-2.01, 3.49, 12.43], [0.0, 4.65, 15.55], [-2.01, 3.49, 16.82], [-2.01, 3.49, 19.6], [0.0, 4.65, 20.87], [-2.01, 3.49, 23.99], [-2.01, 5.81, 25.26], [-2.01, 5.81, 28.05], [-2.01, 3.49, 29.32], [0.0, 4.65, 32.44], [-2.02, 3.48, 33.71], [-2.0, 3.44, 36.52], [-16.05, 4.62, 37.68], [-14.7, 5.23, 60.1], [-0.23, 6.4, 58.97], [-5.72, 6.39, 59.33], [-2.3, 2.85, 58.44], [-1.85, 5.17, 57.8], [-4.15, 6.41, 57.23], [-3.2, 1.83, 56.45], [-0.11, 5.32, 55.82], [-5.11, 5.47, 54.95], [-1.84, 1.93, 54.49], [-1.54, 4.22, 53.83], [-3.49, 5.47, 53.19], [-2.94, 0.78, 52.71], [-15.85, 4.39, 51.89], [-15.2, 6.86, 51.21], [-1.4, 1.04, 50.58], [-0.99, 3.52, 49.71], [-3.08, 4.62, 49.26], [-2.78, 6.91, 48.6], [-4.74, 1.2, 47.96], [-14.92, 5.8, 47.48], [-0.99, 0.11, 46.66], [-5.71, 0.26, 45.98], [-2.61, 3.76, 45.37], [-2.26, 6.23, 44.52], [-4.33, 0.31, 44.01], [-14.85, 4.95, 43.46], [-0.72, 6.18, 42.68], [-5.52, 6.19, 42.24], [-12.96, 5.65, 41.91], [-1.23, 5.33, 40.58], [-3.77, 5.44, 40.51], [-3.97, 2.91, 60.1], [-5.59, 4.08, 58.97], [-11.09, 4.06, 59.33], [-7.67, 0.52, 58.44], [-7.22, 2.85, 57.8], [-9.52, 4.09, 57.23], [-8.57, 6.48, 56.45], [-5.48, 3.0, 55.82], [-10.48, 3.15, 54.95], [-7.2, 6.58, 54.49], [-6.9, 1.89, 53.83], [-8.86, 3.15, 53.19], [-8.31, 5.43, 52.71], [-5.11, 2.06, 51.89], [-4.46, 4.54, 51.21], [-6.76, 5.69, 50.58], [-6.36, 1.19, 49.71], [-8.45, 2.3, 49.26], [-8.15, 4.59, 48.6], [-10.1, 5.85, 47.96], [-4.18, 3.48, 47.48], [-6.36, 4.76, 46.66], [-11.08, 4.91, 45.98], [-7.99, 1.41, 45.36], [-7.61, 3.88, 44.51], [-9.7, 4.94, 44.02], [-4.04, 2.63, 43.47], [-6.01, 3.86, 42.7], [-10.9, 3.84, 42.24], [-2.17, 3.34, 41.87], [-6.41, 2.94, 40.58], [-8.81, 3.53, 40.89], [-9.33, 0.58, 60.1], [-10.96, 1.75, 58.97], [-0.35, 1.74, 59.33], [-13.04, 5.17, 58.44], [-12.59, 0.53, 57.8], [-14.89, 1.76, 57.23], [-13.94, 4.16, 56.45], [-10.85, 0.67, 55.82], [-15.85, 0.82, 54.95], [-12.57, 4.25, 54.49], [-12.27, 6.54, 53.83], [-14.23, 0.83, 53.19], [-13.68, 3.11, 52.71], [-10.48, 6.71, 51.89], [-9.83, 2.21, 51.21], [-12.13, 3.37, 50.58], [-11.73, 5.84, 49.71], [-13.82, 6.95, 49.26], [-13.52, 2.26, 48.6], [-15.47, 3.52, 47.96], [-9.55, 1.15, 47.48], [-11.72, 2.43, 46.66], [-0.34, 2.59, 45.98], [-13.36, 6.07, 45.34], [-12.97, 1.57, 44.49], [-15.07, 2.62, 44.01], [-9.41, 0.28, 43.45], [-11.39, 1.48, 42.66], [-0.15, 1.54, 42.23], [-7.52, 1.02, 41.87], [-11.81, 0.51, 40.58], [-14.24, 1.09, 40.77]], "relaxed_positions_A": [[-12.07, 0.01, 7.1], [-12.07, 2.33, 8.37], [-12.08, 2.32, 11.16], [-12.08, 6.97, 12.43], [-10.06, 1.16, 15.55], [-12.08, 6.97, 16.82], [-12.08, 6.97, 19.6], [-10.06, 1.16, 20.87], [-12.08, 6.97, 23.99], [-12.08, 2.32, 25.26], [-12.08, 2.32, 28.05], [-12.08, 6.97, 29.32], [-10.06, 1.16, 32.44], [-12.08, 6.97, 33.73], [-12.06, 6.96, 36.55], [-10.01, 1.18, 37.73], [-14.09, 3.49, 7.1], [-14.09, 5.82, 8.37], [-14.09, 5.81, 11.16], [-14.09, 3.49, 12.43], [-12.08, 4.65, 15.55], [-14.09, 3.49, 16.82], [-14.09, 3.49, 19.6], [-12.08, 4.65, 20.87], [-14.09, 3.49, 23.99], [-14.09, 5.81, 25.26], [-14.09, 5.81, 28.05], [-14.09, 3.49, 29.32], [-12.08, 4.65, 32.44], [-14.08, 3.48, 33.68], [-14.03, 3.47, 36.44], [-12.07, 4.62, 37.8], [-8.05, 0.01, 7.1], [-8.05, 2.33, 8.37], [-8.05, 2.32, 11.16], [-8.05, 6.97, 12.43], [-6.04, 1.16, 15.55], [-8.05, 6.97, 16.82], [-8.05, 6.97, 19.6], [-6.04, 1.16, 20.87], [-8.05, 6.97, 23.99], [-8.05, 2.32, 25.26], [-8.05, 2.32, 28.05], [-8.05, 6.97, 29.32], [-6.04, 1.16, 32.44], [-8.05, 6.97, 33.68], [-8.04, 6.96, 36.44], [-6.02, 1.1, 37.73], [-10.06, 3.49, 7.1], [-10.06, 5.82, 8.37], [-10.06, 5.81, 11.16], [-10.06, 3.49, 12.43], [-8.05, 4.65, 15.55], [-10.06, 3.49, 16.82], [-10.06, 3.49, 19.6], [-8.05, 4.65, 20.87], [-10.06, 3.49, 23.99], [-10.06, 5.81, 25.26], [-10.06, 5.81, 28.05], [-10.06, 3.49, 29.32], [-8.05, 4.65, 32.44], [-10.07, 3.49, 33.7], [-10.07, 3.5, 36.48], [-8.08, 4.67, 37.77], [-4.02, 0.01, 7.1], [-4.02, 2.33, 8.37], [-4.03, 2.32, 11.16], [-4.03, 0.0, 12.43], [-2.01, 1.16, 15.55], [-4.03, 0.0, 16.82], [-4.03, 0.0, 19.6], [-2.01, 1.16, 20.87], [-4.03, 0.0, 23.99], [-4.03, 2.32, 25.26], [-4.03, 2.32, 28.05], [-4.03, 0.0, 29.32], [-2.01, 1.16, 32.44], [-4.02, 6.97, 33.7], [-3.99, 6.96, 36.48], [-2.01, 1.15, 37.81], [-6.03, 3.49, 7.1], [-6.03, 5.82, 8.37], [-6.04, 5.81, 11.16], [-6.04, 3.49, 12.43], [-4.03, 4.65, 15.55], [-6.04, 3.49, 16.82], [-6.04, 3.49, 19.6], [-4.03, 4.65, 20.87], [-6.04, 3.49, 23.99], [-6.04, 5.81, 25.26], [-6.04, 5.81, 28.05], [-6.04, 3.49, 29.32], [-4.03, 4.65, 32.44], [-6.04, 3.49, 33.73], [-6.05, 3.47, 36.54], [-4.02, 4.65, 37.81], [-16.1, 0.01, 7.1], [-16.1, 2.33, 8.37], [0.0, 2.32, 11.16], [0.0, 0.0, 12.43], [-14.09, 1.16, 15.55], [0.0, 0.0, 16.82], [0.0, 0.0, 19.6], [-14.09, 1.16, 20.87], [0.0, 0.0, 23.99], [0.0, 2.32, 25.26], [0.0, 2.32, 28.05], [0.0, 0.0, 29.32], [-14.09, 1.16, 32.44], [-0.0, 0.01, 33.7], [-0.03, 0.0, 36.48], [-14.13, 1.16, 37.76], [-2.01, 3.49, 7.1], [-2.01, 5.82, 8.37], [-2.01, 5.81, 11.16], [-2.01, 3.49, 12.43], [0.0, 4.65, 15.55], [-2.01, 3.49, 16.82], [-2.01, 3.49, 19.6], [0.0, 4.65, 20.87], [-2.01, 3.49, 23.99], [-2.01, 5.81, 25.26], [-2.01, 5.81, 28.05], [-2.01, 3.49, 29.32], [0.0, 4.65, 32.44], [-2.02, 3.49, 33.71], [-2.01, 3.45, 36.51], [-16.04, 4.62, 37.66], [-14.7, 5.23, 60.11], [-0.23, 6.4, 58.97], [-5.72, 6.39, 59.33], [-2.3, 2.84, 58.45], [-1.85, 5.17, 57.81], [-4.15, 6.41, 57.23], [-3.2, 1.83, 56.45], [-0.12, 5.32, 55.83], [-5.11, 5.47, 54.95], [-1.84, 1.93, 54.5], [-1.54, 4.21, 53.84], [-3.49, 5.47, 53.2], [-2.94, 0.78, 52.72], [-15.85, 4.38, 51.89], [-15.2, 6.86, 51.22], [-1.4, 1.04, 50.58], [-0.99, 3.52, 49.72], [-3.08, 4.62, 49.26], [-2.78, 6.91, 48.61], [-4.74, 1.2, 47.96], [-14.92, 5.8, 47.48], [-0.99, 0.11, 46.66], [-5.71, 0.26, 45.99], [-2.6, 3.76, 45.37], [-2.26, 6.23, 44.5], [-4.34, 0.32, 44.02], [-14.85, 4.96, 43.46], [-0.71, 6.19, 42.68], [-5.53, 6.19, 42.24], [-12.98, 5.62, 41.87], [-1.21, 5.31, 40.59], [-3.71, 5.56, 40.58], [-3.97, 2.9, 60.11], [-5.6, 4.07, 58.97], [-11.09, 4.06, 59.33], [-7.67, 0.52, 58.45], [-7.22, 2.85, 57.81], [-9.52, 4.08, 57.23], [-8.57, 6.48, 56.45], [-5.48, 2.99, 55.83], [-10.48, 3.14, 54.95], [-7.2, 6.57, 54.5], [-6.9, 1.89, 53.84], [-8.86, 3.15, 53.2], [-8.31, 5.43, 52.72], [-5.11, 2.06, 51.89], [-4.46, 4.54, 51.22], [-6.76, 5.69, 50.58], [-6.36, 1.19, 49.72], [-8.45, 2.3, 49.26], [-8.15, 4.58, 48.61], [-10.1, 5.84, 47.96], [-4.19, 3.47, 47.48], [-6.36, 4.76, 46.66], [-11.08, 4.91, 45.99], [-7.98, 1.42, 45.36], [-7.61, 3.88, 44.5], [-9.71, 4.94, 44.02], [-4.06, 2.63, 43.47], [-6.01, 3.86, 42.7], [-10.91, 3.85, 42.24], [-2.2, 3.31, 41.84], [-6.44, 2.93, 40.59], [-8.83, 3.51, 40.9], [-9.33, 0.58, 60.11], [-10.96, 1.75, 58.97], [-0.35, 1.74, 59.33], [-13.04, 5.17, 58.45], [-12.59, 0.52, 57.81], [-14.89, 1.76, 57.23], [-13.94, 4.16, 56.45], [-10.85, 0.67, 55.83], [-15.85, 0.82, 54.95], [-12.57, 4.25, 54.5], [-12.27, 6.54, 53.84], [-14.23, 0.82, 53.2], [-13.68, 3.1, 52.72], [-10.48, 6.71, 51.89], [-9.83, 2.21, 51.22], [-12.13, 3.37, 50.58], [-11.73, 5.84, 49.72], [-13.82, 6.95, 49.26], [-13.52, 2.26, 48.61], [-15.47, 3.52, 47.96], [-9.55, 1.15, 47.48], [-11.72, 2.43, 46.66], [-0.34, 2.58, 45.99], [-13.35, 6.08, 45.35], [-12.98, 1.57, 44.48], [-15.08, 2.63, 44.02], [-9.42, 0.29, 43.45], [-11.39, 1.49, 42.67], [-0.16, 1.55, 42.23], [-7.56, 0.99, 41.84], [-11.83, 0.53, 40.59], [-14.26, 1.11, 40.77]], "largest_force_eV_per_A": 0.028}, "run_times": ["structure search with the learned potential PET-MAD and D3 (224 atoms): 434 s on 16 vCPUs (AMD EPYC).", "r²SCAN+rVV10 potentials and edges of a bulk crystal in our DFT code, 2 runs (8 atoms): 6 to 7 s each on 16 vCPUs (AMD EPYC).", "HSE06 band edges of a bulk crystal in our DFT code, 2 runs (8 atoms): 9 to 10 s each on 16 vCPUs (AMD EPYC).", "r²SCAN+rVV10 relaxation of a slab in our DFT code, 5 runs (96 to 224 atoms): 65 to 1,134 s each on 16 vCPUs (Intel Xeon).", "r²SCAN+rVV10 single point of a slab in our DFT code, 2 runs (224 atoms): 378 to 433 s each on 60 vCPUs (Intel Xeon).", "r²SCAN+rVV10 single point of a slab in our DFT code, 3 runs (96 to 128 atoms): 95 to 245 s each on 16 vCPUs (AMD EPYC, Intel Xeon)."]}